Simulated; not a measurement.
{"formula": "Y2Pt6Ge", "space_group": "P-3m1", "property": "orbital make-up of the electronic states", "method": {"name": "r²SCAN, with Löwdin's projections of the states", "program": "our DFT code", "known_error": "In our tests on 61 crystals, our DFT code and VASP agreed within 0.05 eV on a centre and 1 point on a share nine times in ten, but another choice of orbitals often changes a share by 10 to 60% of itself, and typically moves a centre by 0.1 eV, or by 0.3 for an early metal's d and 0.7 for a metal's p."}, "notes": ["Our DFT code projects the states on free atoms' orbitals, made orthogonal by Löwdin's method, and our own script averages over energy, so counts and shares are approximate.", "A shell's centre is the mean energy of the middle 80% of its filled states, over all its element's atoms, and its marks are the means around their 10% and 90% points. Its count includes its share of the bonds, so a formally empty shell has one too.", "Energies are from the Fermi level, and states are counted down to −12 eV, or −17 for Y 4d, Ge 4s and Ge 4p. A shell may have gaps between its marks, so its centre is a mean and needn't be a level. Weight in a distant band can pull a mark far out, and the centre too.", "Densities of states are of both spins, and are converged to about 5%, except beside narrow peaks and in dips. Those at the Fermi level are averaged over about 0.1 eV, so beside a steep edge they take in its tail.", "The rest of the states lies in shells that aren't named, such as most elements' outer s, or in no orbital, as between the atoms. Most metals' empty p shells aren't projected on, so their neighbours' counts and shares take in part of that weight.", "The d shell of Y is wide enough to take in part of the neighbours' states, so its weight in the filled states and at the Fermi level can be too high.", "These states are calculated without spin–orbit coupling, which would split Pt 5d."], "structure": {"cell": {"a": 5.613, "c": 5.905}, "sites": [["Y", "2d", "1/3", "2/3", 0.1526], ["Pt", "6i", 0.1727, 0.8273, 0.6927], ["Ge", "1a", 0, 0, 0]], "relaxed_in": "r²SCAN", "starting_structure": "a guess, made by putting other elements into another crystal's structure, and relaxing or resizing it with learned potentials"}, "values": {"filled_shells": {"Y 4d": {"electrons_per_atom": 2.0, "centre_eV": -3.32, "lower_mark_eV": -6.2, "upper_mark_eV": -0.9}, "Pt 5d": {"electrons_per_atom": 9.0, "centre_eV": -3.42, "lower_mark_eV": -5.5, "upper_mark_eV": -1.4}, "Ge 4s": {"electrons_per_atom": 1.3, "centre_eV": -10.18, "lower_mark_eV": -11.1, "upper_mark_eV": -3.1}, "Ge 4p": {"electrons_per_atom": 2.8, "centre_eV": -4.89, "lower_mark_eV": -7.1, "upper_mark_eV": -1.1}}, "states_at_the_fermi_level_per_eV_per_atom": 0.34, "mean_states_per_eV_per_atom_in_ranges_from_the_fermi_level": {"−1.5 to 0 eV": 0.63, "−0.3 to 0 eV": 0.35, "0 to 0.3 eV": 0.28, "0 to 1.5 eV": 0.37}, "shares_at_the_fermi_level_percent": {"Pt 5d": 45, "Y 4d": 15, "Ge 4p": 7, "Ge 4s": 4, "the rest": 29}, "states_at_the_fermi_level_per_eV_per_atom_of_its_element": {"Y 4d": 0.23, "Pt 5d": 0.23, "Ge 4s": 0.12, "Ge 4p": 0.21}}, "ground_state": {"method": "r²SCAN", "program": "our DFT code", "energy_above_hull_meV_per_atom": 0, "magnetic_order": "none"}, "notes_on_the_results": {"notes": ["Within 1.5 eV of the Fermi level the density of states, per eV and atom and averaged over about 0.1 eV, is highest (1.13) at the lower end of that range. Within 1.5 eV of the Fermi level it is lowest (0.25) at +0.20 eV."]}, "run_times": {"this_property": ["Our DFT code, r²SCAN single point with density of states (9 atoms, 294 k-points, 2,156-point k-mesh for the density of states): 18 s on 16 vCPUs (AMD EPYC)."]}}